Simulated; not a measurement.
{"property": "ideal shear strength", "host": "SnS2", "host_structure": "1T", "load": "shear on (0 0 0 1) along [-1 1 0 0]", "series": ["Ideal strengths of 1T-SnS2", "The ideal strength of 1T crystals in shear on (0 0 0 1) along [-1 1 0 0]"], "definition": "The crystal's (0 0 0 1) planes, whose normal is z, are sheared evenly towards [-1 1 0 0], which is x, with its atoms and the other five stresses relaxed. The ideal strength is the first peak of the true stress against the engineering strain, along a path that keeps the cell's periodicity and the symmetry that the load leaves. It is an upper bound for a crystal with no defects, and real ones usually fail far below it.", "method": "r²SCAN+rVV10, rev-vdW-DF2 and optB88-vdW each relaxed the crystal and followed its own path, in VASP 6.6.1 (a patched build), in a cell of 3 atoms with 1,944 k-points and Gaussian smearing of 0.1 eV. All values are from plane waves to 600 eV and the PAW datasets Sn_d_GW and S_h. Stresses were corrected for the basis's Pulay stress. An optimiser of ours relaxed whatever the load's symmetry leaves free, until what was left should change the stress by about 1% or 0.02 GPa, though a point, even the peak, can be some 6% high where the crystal is about to give way. The highest point was then nudged, within that symmetry, and relaxed again more tightly. A fall of under 2% or 0.03 GPa isn't counted as a peak. The peak is the highest calculated point, so its strain can be off by half a step, and its stress can be about 2% low. The runs had no spin. r²SCAN+rVV10's path was tested near its highest stress, and further back if it was unstable there. The test took the phonons by finite displacements (Phonopy), at the 12 wavevectors of a supercell of 36 atoms with 24 k-points, and long waves in every direction from the elastic constants under that stress. It misses instabilities at other wavevectors, and any that has healed by that strain. Wavevectors are in the conventional cell's reciprocal vectors. Gaps are those on the k-mesh. There is no spin–orbit coupling, zero-point motion or temperature.", "known_errors": "On the cases calculated so far, the main method missed its check against published measurements, most of them taken from abstracts or at second hand: a crystal's lowest limit in shear differed from the stress at an indenter's first pop-in by 38% (1.9 GPa) at the median of 22 crystals, and was the higher in 12, and the order was right in 83% of the pairs whose measurements differ by over 30%. In a sample of cases, a finer k-mesh with less smearing moved most peaks by under 1%, but several metals' by up to 7%. Where a curve pauses, the mesh can also decide whether that pause counts as the first peak, and so change the value severalfold. Single points in a second code, our DFT code, on the same structures gave most peak stresses within 2%, and all over 1 GPa within 6%. ", "peak_stress_GPa": {"r2SCAN+rVV10": 0.94, "rev-vdW-DF2": 1.0}, "strain_at_the_peak_percent": {"r2SCAN+rVV10": 12.2, "rev-vdW-DF2": 12.2, "optB88-vdW": 12.2}, "how_the_path_ends": {"r2SCAN+rVV10, rev-vdW-DF2 and optB88-vdW": "The stress passes through a smooth peak."}, "earlier_instability": "In r²SCAN+rVV10 no tested phonon or long wave is clearly unstable at a strain of 10.5%, where the stress is 98% of its highest.", "peak_stress_over_modulus_under_this_load_r2SCAN+rVV10": 0.097, "unstrained_crystal": {"space_group": "P-3m1 (164)", "conventional_cell_to_which_the_indices_refer": {"r2SCAN+rVV10": {"a_ang": 3.663, "c_ang": 5.958, "gamma": 120.0}, "rev-vdW-DF2": {"a_ang": 3.687, "c_ang": 5.882, "gamma": 120.0}, "optB88-vdW": {"a_ang": 3.71, "c_ang": 5.908, "gamma": 120.0}}, "modulus_under_this_load_from_the_elastic_constants_r2SCAN+rVV10_GPa": 9.7, "the_same_from_a_parabola_through_the_path's_first_three_points_r2SCAN+rVV10_GPa": 9.7, "structure_r2SCAN+rVV10": {"cell_ang": [[-3.172, -1.831, 0.0], [3.172, -1.831, 0.0], [0.0, 0.0, 5.958]], "atoms_ang": ["Sn 0.000 0.000 0.000", "S 1.057 -1.831 1.464", "S -1.057 -1.831 4.494"]}}, "path_r2SCAN+rVV10": {"columns": ["strain_percent", "stress_GPa", "energy_meV_per_atom", "volume_change_percent", "strain_along_z_percent", "the_Sn–S_bond_that_stretches_most_ang", "space_between_layers_ang", "gap_eV"], "rows": ["0.0 | 0.0 | 0.0 | 0.0 | 0.0 | 2.572 | 3.029 | 1.73", "1.4 | 0.14 | 0.1 | 0.0 | 0.0 | 2.574 | 3.031 | 1.73", "3.5 | 0.37 | 0.9 | 0.3 | 0.3 | 2.575 | 3.046 | 1.74", "7.0 | 0.72 | 3.6 | 1.2 | 1.3 | 2.578 | 3.102 | 1.71", "8.8 | 0.84 | 5.6 | 1.8 | 2.0 | 2.579 | 3.144 | 1.68", "10.5 | 0.92 | 7.8 | 2.6 | 2.8 | 2.58 | 3.194 | 1.65", "12.2 | 0.94 | 10.0 | 3.5 | 3.8 | 2.579 | 3.249 | 1.62", "14.0 | 0.92 | 12.5 | 4.6 | 4.9 | 2.579 | 3.315 | 1.6", "17.5 | 0.79 | 16.8 | 6.5 | 7.0 | 2.577 | 3.437 | 1.59"]}, "tests_of_stability_r2SCAN+rVV10": {"columns": ["strain_percent", "lowest_phonon", "stiffness_of_the_softest_long_wave_GPa"], "rows": ["10.5 | 1.68 THz at q = (0.167, -0.333, 0.5) | -0.4"]}, "path_rev-vdW-DF2_strain_percent_and_stress_GPa": "0.0 0.0; 1.4 0.15; 3.5 0.4; 7.0 0.77; 8.8 0.89; 10.5 0.98; 12.2 1.0; 14.0 0.97; 17.5 0.83", "at_the_highest_stress_r2SCAN+rVV10": {"space_group": "C2/m (12)", "stresses_xx_yy_zz_yz_xz_xy_GPa_tension_positive": [0.0, 0.0, 0.0, 0.0, 0.94, 0.0], "bonds_in_the_cell_with_their_lengths_unstrained_and_here_ang": ["4 Sn–S: 2.57 to 2.58", "2 Sn–S: 2.57 to 2.56"], "structure": {"cell_ang": [[-3.167, -1.83, 0.0], [3.167, -1.83, 0.0], [0.725, 0.0, 6.182]], "atoms_ang": ["Sn 0.000 0.000 0.000", "S 1.075 -1.830 1.466", "S -0.350 -1.830 4.716"]}}, "run_times": ["r²SCAN+rVV10 relaxation of the crystal, in VASP (3 atoms): 1,104 s on 16 vCPUs (Intel Xeon).", "r²SCAN+rVV10 relaxations along the path, in VASP, 2 runs (3 atoms): 816 to 1,312 s each on 16 vCPUs (AMD EPYC, Intel Xeon).", "r²SCAN+rVV10 phonons and stiffness of the unstrained crystal, in VASP (24 atoms): 2,078 s on 32 vCPUs (AMD EPYC).", "r²SCAN+rVV10 phonons and stiffness of the strained crystal, in VASP (36 atoms): 3,847 s on 32 vCPUs (AMD EPYC).", "rev-vdW-DF2 relaxation of the crystal, in VASP (3 atoms): 253 s on 16 vCPUs (AMD EPYC).", "rev-vdW-DF2 relaxations along the path, in VASP (3 atoms): 1,321 s on 16 vCPUs (AMD EPYC).", "optB88-vdW relaxation of the crystal, in VASP (3 atoms): 255 s on 16 vCPUs (AMD EPYC).", "optB88-vdW relaxations along the path, in VASP (3 atoms): 1,046 s on 16 vCPUs (AMD EPYC)."]}